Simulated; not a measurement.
{"property": "wetting of a surface by a metal: the energies of its first pseudomorphic layers", "metal": "Nb", "substrate": "bare ZrN(100)", "series": ["Whole layers on bare ZrN(100), by the metal", "Whole layers of Nb, by the substrate"], "slab": "The slab was cut from the bulk crystal, with 8 atomic layers. The lowest 2 are held at the bulk's places. Its cell has 16 atoms. ", "method": "Plane-wave PAW DFT, with a dipole correction, a 15×15 k-mesh and 0.15 eV of Gaussian smearing, from which the energies are extrapolated to none. r²SCAN+rVV10 (cutoff 510 eV) chose the structures. PBEsol (510 eV), rev-vdW-DF2 (510 eV) and RPBE (510 eV) relaxed those again wherever they give a value, with no wider search. All are on r²SCAN+rVV10's lattice. In the DFT code each final energy had a search for lower electronic states with collinear spins, which doesn't try every magnetic order. There is no spin–orbit, zero-point or thermal term, and no vibrations were calculated. The free atom is in each method's lowest state, which needn't be the real atom's.", "search": "Each layer has one atom in the face's smallest cell. It was relaxed from several symmetric places on each of the lowest stacks so far. Each method then relaxed the best again from a shifted start with no symmetry, while the other places may be saddles. The face's smallest cell allows nothing with a longer period, such as a slightly denser or looser layer, a dislocation, a ripple, or an alloy or antiferromagnetic order within a layer, any of which could lie lower. The clean face is unreconstructed too, which favours wetting where the real one reconstructs.", "definitions": "A layer's energy is the best stack's with it less the best without it, for each atom, over the unstrained bulk metal. If the first is negative, a whole layer is lower than large islands on this bare surface, so the metal wets it in equilibrium. If it's positive, this pseudomorphic layer alone doesn't wet.", "known_errors": "This method missed our own mark against measurements. In r²SCAN+rVV10 the first layer's sign gave the observed growth in 29 of 35 pairs, and wrongly said 'wets' in 1 and 'does not wet' in 5, while guessing that metals alone are wetted gets 29. Most of the latter misses are cobalt's. Real growth needn't be in equilibrium, and no nitride or carbide was among those pairs. On twelve of their own faces, metals' layers, which should be zero, were within 0.04 eV of it (about 1% of their cohesive energies). The smallest cell can hold a layer that isn't stable. ", "doubts": ["Some of these results are doubtful; see the notes after them."], "layers'_energies_over_the_bulk_metal_eV": {"layer 1": {"r²SCAN+rVV10": 1.1, "PBEsol": 1.18, "rev-vdW-DF2": 1.11, "RPBE": 1.15}, "layer 2": {"r²SCAN+rVV10": -0.28, "PBEsol": -0.27, "rev-vdW-DF2": -0.23, "RPBE": -0.17}, "layer 3": {"r²SCAN+rVV10": -0.29, "PBEsol": -0.32, "rev-vdW-DF2": -0.29, "RPBE": -0.27}}, "agreement_on_the_sign": {"layer 1": "all 4 methods agree", "layer 2": "all 4 methods agree", "layer 3": "all 4 methods agree"}, "first_layer's_change_of_the_surface_energy_J_per_m2": {"r²SCAN+rVV10": 1.69, "PBEsol": 1.8, "rev-vdW-DF2": 1.7, "RPBE": 1.76}, "first_layer's_binding_against_free_atoms_eV": {"r²SCAN+rVV10": 5.66, "PBEsol": 6.53, "rev-vdW-DF2": 6.24, "RPBE": 5.24}, "free_atom's_unpaired_electrons": {"r²SCAN+rVV10": 5.0, "PBEsol": 5.0, "rev-vdW-DF2": 5.0, "RPBE": 5.0}, "bulk_metal_cohesive_energy_eV": {"r²SCAN+rVV10": 6.76, "PBEsol": 7.7, "rev-vdW-DF2": 7.34, "RPBE": 6.39}, "in_r²SCAN+rVV10": {"surface_cell_ang": [[2.693, -1.795], [1.795, 2.693]], "bulk_metal": "bcc, with a = 3.294 Å", "principal_strains_of_the_layers_percent": {"against its own bcc (100)": [-1.7, -1.7]}, "clean_slab": {"work_function_eV": 2.23}, "with 1 layer": {"neighbours_beneath_from_the_first_layer_up": ["1 N at 2.10 Å, and straight above N at a depth of 2.10 Å"], "top_layer's_other_places_over_this_one_eV": {"2 N at 2.45 Å and 2 Zr at 2.75 Å": 1.73, "1 Zr at 2.82 Å, and straight above Zr at a depth of 2.82 Å": 2.4}, "bader_charges_from_the_first_layer_up_e": [0.12], "Hirshfeld_moments_from_the_first_layer_up_muB": [0.53], "top_layer's_d_band_centre_within_-10_to_8_eV_of_the_Fermi_level_eV": 0.57, "work_function_eV": 4.0, "atoms_ang": ["Zr 0.000 0.000 2.000", "N 2.244 0.449 2.000", "N 0.000 0.000 4.289", "Zr 2.244 0.449 4.289", "Zr 0.000 0.000 6.577", "N 2.244 0.449 6.590", "N 0.000 0.000 8.863", "Zr 2.244 0.449 8.877", "Zr 0.000 0.000 11.170", "N 2.244 0.449 11.145", "N 0.000 0.000 13.468", "Zr 2.244 0.449 13.421", "Zr 0.000 0.000 15.746", "N 2.244 0.449 15.741", "Zr 2.244 0.449 18.042", "N 0.000 0.000 17.980", "Nb 0.000 0.000 20.081"]}, "with 2 layers": {"neighbours_beneath_from_the_first_layer_up": ["1 N at 2.20 Å, and straight above N at a depth of 2.20 Å", "4 Nb at 2.69 Å, and straight above Zr at a depth of 3.43 Å"], "bader_charges_from_the_first_layer_up_e": [0.13, -0.12], "Hirshfeld_moments_from_the_first_layer_up_muB": [0.0, 0.0], "top_layer's_d_band_centre_within_-10_to_8_eV_of_the_Fermi_level_eV": 0.83, "work_function_eV": 3.64, "atoms_ang": ["Zr 0.000 0.000 2.000", "N 2.244 0.449 2.000", "N 0.000 0.000 4.289", "Zr 2.244 0.449 4.289", "Zr 0.000 0.000 6.575", "N 2.244 0.449 6.593", "N 0.000 0.000 8.860", "Zr 2.244 0.449 8.882", "Zr 0.000 0.000 11.169", "N 2.244 0.449 11.145", "N 0.000 0.000 13.478", "Zr 2.244 0.449 13.413", "Zr 0.000 0.000 15.764", "N 2.244 0.449 15.751", "Zr 2.244 0.449 18.127", "N 0.000 0.000 17.942", "Nb 0.000 0.000 20.146", "Nb 2.244 0.449 21.556"]}, "with 3 layers": {"neighbours_beneath_from_the_first_layer_up": ["1 N at 2.21 Å, and straight above N at a depth of 2.21 Å", "4 Nb at 2.78 Å, and straight above Zr at a depth of 3.68 Å", "4 Nb at 2.73 Å and 1 Nb at 3.07 Å, and straight above Nb at a depth of 3.07 Å"], "bader_charges_from_the_first_layer_up_e": [0.17, -0.02, -0.08], "Hirshfeld_moments_from_the_first_layer_up_muB": [0.0, 0.0, 0.0], "top_layer's_d_band_centre_within_-10_to_8_eV_of_the_Fermi_level_eV": 0.64, "work_function_eV": 3.7, "atoms_ang": ["Zr 0.000 0.000 2.000", "N 2.244 0.449 2.000", "N 0.000 0.000 4.289", "Zr 2.244 0.449 4.289", "Zr 0.000 0.000 6.566", "N 2.244 0.449 6.601", "N 0.000 0.001 8.843", "Zr 2.245 0.450 8.894", "Zr 0.001 0.001 11.154", "N 2.245 0.450 11.154", "N 0.001 0.002 13.473", "Zr 2.245 0.450 13.407", "Zr 0.001 0.002 15.770", "N 2.245 0.451 15.727", "Zr 2.246 0.451 18.070", "N 0.002 0.002 17.957", "Nb 0.002 0.003 20.164", "Nb 2.246 0.452 21.745", "Nb 4.490 0.900 23.236"]}}, "notes_on_the_results": {"doubts": ["The program questioned the state or energy of the free atom in PBEsol (fractionally_occupied_shell) and the free atom in rev-vdW-DF2 (fractionally_occupied_shell)."]}, "run_times": ["r²SCAN+rVV10 relaxation of a clean slab (16 atoms): 335 s on 16 vCPUs (Intel Xeon).", "r²SCAN+rVV10 relaxation of whole layers, with the search for lower states, in the DFT code, 9 runs (17 to 19 atoms): 423 to 1,534 s each on 16 vCPUs (AMD EPYC, Intel Xeon).", "r²SCAN+rVV10 relaxation of whole layers from a shifted start, with no symmetry, in the DFT code, 7 runs (17 to 19 atoms): 104 to 538 s each on 16 vCPUs (AMD EPYC, Intel Xeon).", "PBEsol relaxation of a clean slab (16 atoms): 60 s on 16 vCPUs (Intel Xeon).", "PBEsol relaxation of whole layers, with the search for lower states, in the DFT code, 3 runs (17 to 19 atoms): 90 to 206 s each on 16 vCPUs (AMD EPYC, Intel Xeon).", "PBEsol relaxation of whole layers from a shifted start, with no symmetry, in the DFT code, 3 runs (17 to 19 atoms): 153 to 251 s each on 16 vCPUs (AMD EPYC, Intel Xeon).", "rev-vdW-DF2 relaxation of a clean slab (16 atoms): 21 s on 16 vCPUs (AMD EPYC).", "rev-vdW-DF2 relaxation of whole layers, with the search for lower states, in the DFT code, 3 runs (17 to 19 atoms): 76 to 370 s each on 16 vCPUs (AMD EPYC, Intel Xeon).", "rev-vdW-DF2 relaxation of whole layers from a shifted start, with no symmetry, in the DFT code, 3 runs (17 to 19 atoms): 75 to 197 s each on 16 vCPUs (AMD EPYC, Intel Xeon).", "RPBE relaxation of a clean slab (16 atoms): 52 s on 16 vCPUs (Intel Xeon).", "RPBE relaxation of whole layers, with the search for lower states, in the DFT code, 3 runs (17 to 19 atoms): 133 to 223 s each on 16 vCPUs (AMD EPYC, Intel Xeon).", "RPBE relaxation of whole layers from a shifted start, with no symmetry, in the DFT code, 3 runs (17 to 19 atoms): 84 to 276 s each on 16 vCPUs (AMD EPYC, Intel Xeon).", "r²SCAN+rVV10 single point of a clean slab, with the search for lower states, in the DFT code (16 atoms): 161 s on 16 vCPUs (AMD EPYC).", "r²SCAN+rVV10 states of a free atom in the DFT code (1 atoms): 89 s on 8 vCPUs (AMD EPYC).", "r²SCAN+rVV10 relaxation of a bulk metal in the DFT code (1 atoms): 17 s on 8 vCPUs (AMD EPYC).", "PBEsol single point of a clean slab, with the search for lower states, in the DFT code (16 atoms): 219 s on 16 vCPUs (Intel Xeon).", "PBEsol states of a free atom in the DFT code (1 atoms): 17 s on 8 vCPUs (AMD EPYC).", "PBEsol relaxation of a bulk metal in the DFT code (1 atoms): 14 s on 8 vCPUs (AMD EPYC).", "rev-vdW-DF2 single point of a clean slab, with the search for lower states, in the DFT code (16 atoms): 340 s on 16 vCPUs (Intel Xeon).", "rev-vdW-DF2 states of a free atom in the DFT code (1 atoms): 48 s on 8 vCPUs (AMD EPYC).", "rev-vdW-DF2 relaxation of a bulk metal in the DFT code (1 atoms): 13 s on 8 vCPUs (AMD EPYC).", "RPBE single point of a clean slab, with the search for lower states, in the DFT code (16 atoms): 247 s on 16 vCPUs (Intel Xeon).", "RPBE states of a free atom in the DFT code (1 atoms): 28 s on 8 vCPUs (AMD EPYC).", "RPBE relaxation of a bulk metal in the DFT code (1 atoms): 11 s on 8 vCPUs (AMD EPYC)."]}